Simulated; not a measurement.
{"material": "P4/mmm CoPt(100) on Ia-3 Gd₂O₃(110)", "family": "metals on semiconductors and insulators", "design": {"substrate": "Gd2O3", "film": "CoPt", "fit": 1}, "method": "Our DFT code. r²SCAN+rVV10 with PAW at 480 eV and a dipole correction, on two stoichiometric slabs that meet at one interface, in vacuum. A metal's slab is about 12 Å thick, and another's about 18 to 22 Å, or less in the densest crystals. The learned potential PET-MAD, with D3, thins the strained film, relaxes each slab's far face, and searches the placings of a few stored endings. It moves a magnetic metal, and some other magnets, only as a whole, and those thin as a usual metal does. For up to three pairs of endings, DFT then relaxes up to 6 Å on each side of the interface, with the rest of the film rigid, and the same atoms of each slab alone. The values are those of the pair with the highest work of separation less the cost of its two cuts, which is the potential's less what the bare slabs gain in DFT. Band edges are the unstrained bulk crystals' in HSE06, plus spin–orbit shifts from r²SCAN in VASP where an element is as heavy as Cu (in a magnet, only with Se, Br, Te or I). They are lined up by the atoms' potentials in each slab's middle, and followed to the interface along any field there. Where a metal's carriers enter r²SCAN's own bands, they are read just behind the relaxed atoms. The crystals were relaxed once beforehand in VASP's r²SCAN+rVV10, and PET-MAD ranked their faces.", "check_against_measurements": {"summary": "The barriers were compared with published measurements on 249 pairs, whatever face was measured and with a pair's two barriers related by its measured gap, and were 0.45 eV off for electrons and 0.53 for holes (root mean square), with the largest misses on wide gaps. Their differences between two substrates under one metal beat predicting none, though for electrons only narrowly without the gaps of over 5 eV, but those between two metals on one substrate didn't: they were 0.44 eV off against 0.38, though 70% of those measured at 0.2 eV or more had the right sign. The works were compared with those of 62 pairs, mostly from liquid drops on ceramics or glass and then raised by 28% (the median by which the solid metals' calculated surface energies exceed their liquids' measured surface tensions), and were 0.76 J/m² too high on average, most of all on nitrides, SiC and diamond, and their differences were worse than predicting none (1.04 against 0.54 J/m²). The dipole is unchecked. Where two metals' barriers were calculated to differ by 0.65 eV or more, the measured difference was typically a third of that, so a ranking of metals is the calculation's, and may not hold in real contacts. The 25 electron barriers that were calculated at 0.6 eV or less, with 1.5 eV or more for holes, were 0.5 eV too low on average. About a fifth of the library was added after this comparison: most of its magnets, ordered alloys and semimetals, every crystal of over 24 atoms, and those with Pr, Nd or a noble gas. Eleven electron barriers with those metals, seven of them Cr's, were then 0.77 eV off, or 0.43 without Cr on BN, which was 2.2 eV too low. Three more were stopped unfinished.", "properties": {"electron barrier": {"bar": "missed, with an error in a change of substrate of 0.63 eV, against a bar of 0.40 and 1.31 for predicting no change", "least_change_taken_as_resolved": "0.65 eV"}, "hole barrier": {"bar": "missed, with an error in a change of substrate of 0.80 eV, against a bar of 0.40 and 1.71 for predicting no change", "least_change_taken_as_resolved": "0.8 eV"}}, "failed": {"a barrier's change between two metals on one substrate": "an error of 0.44 eV, against a bar of 0.40 and 0.38 for predicting no change", "work of separation": "an error in a change of 1.04 J/m², against a bar of 0.45 and 0.54 for predicting no change"}}, "known_limit": "Against measurements of liquid metals on crystals with a gap, this method's works of separation did worse than predicting no change. They are those of ideal, clean faces, and can be many times the measured ones, above all on diamond, SiC and nitrides. Where our DFT code holds a lanthanide's 4f shell in the core, it uses pslibrary's PAW files with an added f projector. That projector was set by agreement with VASP, so a repeat in VASP isn't wholly independent.", "no_result": "The electrons did not reach self-consistency.", "run_times": ["structure search with the learned potential PET-MAD and D3 (180 atoms): 327 s on 16 vCPUs (AMD EPYC).", "r²SCAN+rVV10 potentials and edges of a bulk crystal in our DFT code (40 atoms): 15 s on 16 vCPUs (AMD EPYC).", "HSE06 band edges of a bulk crystal in our DFT code (40 atoms): 206 s on 60 vCPUs (AMD EPYC).", "r²SCAN+rVV10 relaxation of a slab in our DFT code, 2 runs (80 atoms): 123 to 178 s each on 16 vCPUs (AMD EPYC, Intel Xeon).", "r²SCAN+rVV10 relaxation of a slab in our DFT code, 2 runs (100 atoms): 429 to 528 s each on 16 vCPUs (Intel Xeon)."]}